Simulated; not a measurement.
{"material": "F-43m TbNiSb(110) on Pnma YF₃(010)", "family": "junctions of semiconductors and insulators", "design": {"substrate": "YF3", "film": "TbNiSb", "fit": 1}, "method": "One abrupt interface between two stoichiometric slabs in vacuum, at 0 K, with the film strained to the substrate. Each crystal was relaxed beforehand in r²SCAN+rVV10 in VASP. The learned potential PET-MAD ranked its faces and endings, and with D3 chose the arrangement, and but for a ferromagnet set the film's thinning and inner displacements and each slab's far face, which DFT holds as they are. r²SCAN+rVV10 in our DFT code (PAW, 480 eV, dipole correction) relaxed up to 6 Å on each side of the interface, and the same atoms of each slab alone, for up to three pairs of endings. The values are those of the pair with the highest work of separation less what its two cuts cost in the potential. Band edges are those of the unstrained bulk crystals in HSE06, plus any spin–orbit shift from r²SCAN in VASP, lined up by the atoms' potentials in each slab's middle, and followed to the interface along any field there.", "check_against_measurements": {"summary": "The valence offsets were compared with published measurements on 103 pairs, whatever face was measured, and the conduction offsets on 40, many of them derived from measured gaps. They were 0.91 and 0.93 eV off (root mean square). Half of the valence offsets were within 0.38 eV, but 19 missed by over 1 eV, and the worst by 3.9 eV. Sorted afterwards, those with a face that is said to be made neutral by a partly filled plane, or with a warning of a field, did no better than predicting no change, and those with a gap of over 6 eV were about 1.2 eV off. The work and the dipole are unchecked. About a fifth of the library was added after this comparison: most of its magnets, ordered alloys and semimetals, every crystal of over 24 atoms, and those with Pr, Nd or a noble gas.", "properties": {"valence offset": {"bar": "missed, with a mean error in a change of 0.92 eV, against a bar of 0.35 and 1.76 for predicting no change", "least_change_taken_as_resolved": "0.95 eV"}, "conduction offset": {"bar": "missed, with a mean error in a change of 0.70 eV, against a bar of 0.35 and 1.42 for predicting no change", "least_change_taken_as_resolved": "0.95 eV"}}}, "warnings": ["The 4f electrons of Tb are held in the core, as for a trivalent atom.", "Nothing tests whether the two crystals would react, or whether this interface could be grown. Other faces, endings or oxygen contents can give very different values."], "caution": "Some of these results are doubtful; see the notes after them.", "substrate": {"formula": "YF3", "space_group": "Pnma", "lattice_lengths_A": [6.37, 6.835, 4.34], "face": "(010)", "cells_in_the_ending": 1, "outer_planes_before_relaxing": "F₂, Y₂F₂ at 1.3 Å, F₂ at 2.6 Å", "hse06_gap_eV": 10.31, "spin_orbit_coupling_included": true, "bare_ionisation_energy_eV": 10.79, "bare_electron_affinity_eV": 0.48}, "film": {"formula": "TbNiSb", "space_group": "F-43m", "lattice_lengths_A": [6.316, 6.316, 6.316], "face": "(110)", "cells_in_the_ending": 1, "outer_planes_before_relaxing": "TbNiSb, TbNiSb at 2.2 Å", "hse06_gap_eV": 0.45, "spin_orbit_coupling_included": true, "bare_ionisation_energy_eV": 3.8, "bare_electron_affinity_eV": 3.35}, "fit": "1 cell of TbNiSb(110) on 1 of YF₃(010), with [1-10] along [001], in 27.6 Å² and 78 atoms; the film is strained by +0.9% and −2.8% in the plane and +1.1% along its normal", "values": {"valence_offset_eV": 7.66, "conduction_offset_eV": -2.21, "work_of_separation_J_per_m2": 0.91, "shortest_distance_across_A": 2.3, "interface_dipole_eV": 0.66, "alignment": "straddling (type I), with the lower conduction edge in TbNiSb and the higher valence edge in TbNiSb"}, "standard_errors": {}, "definitions": {"valence_offset_eV": "The film's valence edge less the substrate's.", "conduction_offset_eV": "The film's conduction edge less the substrate's.", "work_of_separation_J_per_m2": "The energy to part the interface into two relaxed slabs, with the film still strained.", "shortest_distance_across_A": "The shortest distance between an atom of the substrate and one of the film.", "interface_dipole_eV": "How far joining raises the film's levels against the substrate's, from where a common vacuum level puts them."}, "search": ["the learned potential PET-MAD, with D3's dispersion, relaxed 32 placings, and has a work of separation of 1.06 J/m² for this one", "YF₃ ends, before relaxing and in one cell of its face, in F₂, Y₂F₂ at 1.3 Å, F₂ at 2.6 Å", "TbNiSb ends, before relaxing and in one cell of its face, in TbNiSb, TbNiSb at 2.2 Å", "the potential has no spin, and was given Y in place of Tb"], "other_endings": [], "bonding": "shortest distance across 2.30 Å (Tb–F, the film's atom first); contacts within 1.17 times their covalent radii and 0.7 Å of both atoms' shortest: Tb–F 10.9 per nm² at 2.30–2.52 Å, Sb–Y 3.6 per nm² at 3.18 Å", "structure": {"cell_A": [[4.34, 0.0, 0.0], [0.0, 6.37, 0.0], [0.0, 0.0, 56.0]], "symbols": "F F Y Y F F F F F F Y Y F F F F F F Y Y F F F F F F Y Y F F F F F F Y Y F F F F F F Y Y F F F F Tb Ni Sb Tb Ni Sb Tb Ni Sb Tb Ni Sb Tb Ni Sb Tb Ni Sb Tb Ni Sb Tb Ni Sb Tb Ni Sb Tb Ni Sb", "substrate_atoms": 48, "positions_from_the_learned_potential_A": [[2.77, 4.19, 6.93], [3.74, 1.01, 6.93], [4.0, 5.56, 8.19], [2.51, 2.38, 8.19], [0.45, 3.32, 8.15], [1.73, 0.13, 8.15], [3.79, 1.05, 9.51], [2.72, 4.24, 9.51], [0.52, 5.33, 10.34], [1.65, 2.14, 10.34], [0.27, 0.84, 11.64], [1.89, 4.02, 11.64], [3.97, 3.05, 11.65], [2.54, 6.23, 11.65], [1.66, 2.13, 12.93], [0.51, 5.31, 12.93], [2.68, 4.24, 13.79], [3.83, 1.06, 13.79], [4.07, 5.54, 15.07], [2.44, 2.35, 15.07], [0.37, 3.32, 15.07], [1.8, 0.13, 15.07], [3.83, 1.06, 16.34], [2.68, 4.24, 16.34], [0.51, 5.31, 17.21], [1.66, 2.13, 17.21], [0.27, 0.83, 18.48], [1.9, 4.02, 18.48], [3.97, 3.05, 18.48], [2.54, 6.24, 18.48], [1.66, 2.13, 19.76], [0.51, 5.31, 19.76], [2.68, 4.24, 20.62], [3.83, 1.06, 20.62], [4.09, 5.52, 21.87], [2.43, 2.34, 21.85], [0.37, 3.32, 21.93], [1.8, 0.11, 21.95], [3.83, 1.04, 23.19], [2.72, 4.25, 23.22], [0.52, 5.31, 24.26], [1.67, 2.14, 24.01], [0.24, 0.92, 25.28], [2.02, 3.98, 25.36], [4.13, 3.16, 25.48], [2.58, 6.15, 25.43], [1.96, 1.97, 26.4], [4.25, 0.82, 27.45], [4.25, 4.44, 49.02], [2.08, 6.14, 48.8], [4.25, 1.25, 49.07], [2.08, 1.31, 46.74], [4.25, 2.94, 46.75], [2.08, 4.49, 46.76], [4.25, 4.49, 44.49], [2.08, 6.11, 44.49], [4.25, 1.32, 44.49], [2.08, 1.3, 42.24], [4.25, 2.92, 42.24], [2.08, 4.51, 42.24], [4.25, 4.49, 39.98], [2.08, 6.11, 39.98], [4.25, 1.32, 39.98], [2.08, 1.3, 37.72], [4.25, 2.92, 37.72], [2.08, 4.51, 37.72], [4.25, 4.49, 35.47], [2.08, 6.11, 35.47], [4.25, 1.32, 35.47], [2.08, 1.31, 33.21], [4.25, 2.92, 33.24], [2.08, 4.51, 33.23], [4.25, 4.53, 31.0], [2.08, 6.17, 30.92], [4.25, 1.32, 30.95], [2.1, 1.25, 28.57], [4.25, 3.03, 29.02], [2.07, 4.42, 28.66]], "relaxed_positions_A": [[2.77, 4.19, 6.93], [3.74, 1.01, 6.93], [4.0, 5.56, 8.19], [2.51, 2.38, 8.19], [0.45, 3.32, 8.15], [1.73, 0.13, 8.15], [3.79, 1.05, 9.51], [2.72, 4.24, 9.51], [0.52, 5.33, 10.34], [1.65, 2.14, 10.34], [0.27, 0.84, 11.64], [1.89, 4.02, 11.64], [3.97, 3.05, 11.65], [2.54, 6.23, 11.65], [1.66, 2.13, 12.93], [0.51, 5.31, 12.93], [2.68, 4.24, 13.79], [3.83, 1.06, 13.79], [4.07, 5.54, 15.07], [2.44, 2.35, 15.07], [0.37, 3.32, 15.07], [1.8, 0.13, 15.07], [3.83, 1.06, 16.34], [2.68, 4.24, 16.34], [0.51, 5.31, 17.21], [1.66, 2.13, 17.21], [0.27, 0.83, 18.48], [1.9, 4.02, 18.48], [3.97, 3.05, 18.48], [2.54, 6.24, 18.48], [1.66, 2.13, 19.76], [0.51, 5.31, 19.76], [2.68, 4.24, 20.62], [3.83, 1.06, 20.62], [4.09, 5.53, 21.92], [2.45, 2.35, 21.89], [0.38, 3.33, 21.88], [1.8, 0.12, 21.91], [3.84, 1.04, 23.17], [2.72, 4.24, 23.18], [0.54, 5.3, 24.18], [1.67, 2.12, 23.97], [0.27, 0.87, 25.3], [2.01, 3.98, 25.37], [4.1, 3.12, 25.37], [2.62, 6.14, 25.3], [1.92, 1.96, 26.36], [4.12, 1.02, 27.41], [4.06, 4.56, 48.94], [1.9, 6.26, 48.72], [4.07, 1.37, 48.99], [1.9, 1.43, 46.66], [4.07, 3.06, 46.67], [1.9, 4.61, 46.68], [4.07, 4.61, 44.41], [1.9, 6.22, 44.41], [4.07, 1.44, 44.41], [1.9, 1.42, 42.16], [4.07, 3.04, 42.16], [1.9, 4.62, 42.16], [4.07, 4.61, 39.9], [1.9, 6.22, 39.9], [4.07, 1.44, 39.9], [1.9, 1.42, 37.64], [4.07, 3.04, 37.64], [1.9, 4.62, 37.64], [4.07, 4.61, 35.39], [1.9, 6.22, 35.39], [4.07, 1.44, 35.38], [1.9, 1.42, 33.13], [4.07, 3.04, 33.14], [1.9, 4.62, 33.13], [4.06, 4.65, 30.88], [1.89, 6.28, 30.88], [4.07, 1.47, 30.88], [1.93, 1.43, 28.6], [4.05, 3.18, 28.9], [1.86, 4.62, 28.49]], "largest_force_eV_per_A": 0.059}, "notes_on_the_results": {"known_limit": "The crystals have begun to react or mix, which the values include, where atoms have lost at least half of their shortest bonds to their own crystal and are bonded to the other: 1 F of YF₃ (from Y to Tb). Where our DFT code holds a lanthanide's 4f shell in the core, it uses pslibrary's PAW files with an added f projector. That projector was set by agreement with VASP, so a repeat in VASP isn't wholly independent.", "warnings": ["The interface has rearranged, moving an atom of F in YF₃ by 2.3 Å. The work includes that, and another search could end elsewhere."]}, "run_times": ["structure search with the learned potential PET-MAD and D3 (78 atoms): 165 s on 16 vCPUs (AMD EPYC).", "r²SCAN+rVV10 potentials and edges of a bulk crystal in our DFT code, 2 runs (3 to 16 atoms): 5 to 6 s each on 16 vCPUs (AMD EPYC).", "HSE06 band edges of a bulk crystal in our DFT code (16 atoms): 9 s on 16 vCPUs (Intel Xeon).", "HSE06 band edges of a bulk crystal in our DFT code (3 atoms): 18 s on 16 vCPUs (AMD EPYC).", "r²SCAN+rVV10 relaxation of a slab in our DFT code, 3 runs (30 to 78 atoms): 50 to 899 s each on 16 vCPUs (AMD EPYC, Intel Xeon).", "r²SCAN+rVV10 single point of a slab in our DFT code, 3 runs (30 to 78 atoms): 27 to 129 s each on 16 vCPUs (AMD EPYC)."]}